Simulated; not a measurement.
{"reaction": "Hf(N(CH3)2)4 + TiCl4 → Hf(N(CH3)2)3Cl + Ti(N(CH3)2)Cl3", "what": "Exchange of ligands in the gas: N(CH3)2 on Hf changes places with Cl on the Ti of TiCl4.", "about": "One reaction of two uncharged molecules in the gas. The first is a precursor for atomic layer or chemical vapour deposition, a fragment of one or the product of its earlier exchanges, and the other a co-reactant, etchant, by-product or radical that it may meet. Such reactions run where doses overlap, and are only analogues of those on a surface. The reaction was listed by rule, so the same pair may react faster in another way, and its molecules may never have been made. Each is taken as a monomer, though some, such as BH3 and many of Al's, dimerise. Formulas show which atoms are joined, and no multiple bonds.", "method": {"program": "PySCF 2.15.1, in Gaussian basis sets with density fitting. Elements beyond Kr have scalar-relativistic core potentials, and lighter ones no relativity.", "search": "The learned potential OrbMol-v2 searched each molecule's shapes, conformers and spins. It sought the path from random guesses with the bonds half made, and by drawing the free molecules together, and followed each saddle down on both sides. Isomers of one complex are taken to interconvert freely.", "structures": "The lowest few forms of each molecule and the lowest path's saddles were relaxed in ωB97X-D3(BJ), in def2-TZVP with def2-SVP on C and H. So were that path's intermediates, and the reactants' complex and the deepest one where the potential binds them by over 34 kJ/mol, in one whole spin. That functional also gave the harmonic vibrations (by finite differences), the dipoles, the Mayer bond orders and the Hirshfeld charges, whose free atoms are spherical, spin-restricted Hartree–Fock ones.", "energies": "Single points on those structures in def2-TZVPD, with no counterpoise correction. ωB97M-V is the main method, and each molecule has the spin that is lowest in it. Open shells are unrestricted, and so is a singlet saddle, pair's complex or molecule with a partly filled d shell, where ωB97X-D3(BJ) finds that lower. Those states were tested for stability only in that functional, from which the others start. The d⁰ molecules of Cr, Ru and Os were tested too, unless a doubt says otherwise, but are taken as open shells only where all four functionals prefer that by 8 kJ/mol or more, since exact exchange favours it. Other singlet molecules are restricted and untested. r²SCAN has no exact exchange, and usually puts barriers too low. Spin–orbit coupling is left out, but for the levels of free O, OH and halogen atoms, which are from separate first-order PBE0 runs in our DFT code.", "thermal_terms": "Ideal gases at 1 bar, of rigid rotors with unscaled harmonic vibrations, each in one conformer. The entropy of modes under about 100 cm⁻¹ is damped by Grimme's formula. All the methods share these terms."}, "known_errors": ["Against measurements on small molecules, ωB97M-V missed three of our five marks. Its reaction enthalpies are off by 7 kJ/mol on average (8%) in 27 cases with no transition metal, which passed, and by 20 (24%) in 14 with one, which missed. Its 16 rates of abstraction are off threefold on average, which passed. Its 12 other rates are off twentyfold, and their changes between like cases by 106%, which missed. The worst are its only two of transition metals: Ti(NMe2)4 with NH3 is ten million times too slow, for no known reason, and Fe(CO)4 with H2, which changes spin, 20,000 times too fast. Its 20 activation energies are off by 7 kJ/mol (42%), which missed. In that order CCSD(T), which lacks that Ti case, is off by 6%, 16%, elevenfold, eightfold and 21%. Four more cases have no calculated rate. Nearly all the rates are of silanes and germanes, and none is of Mo, W, Ru, Rh or Ir, nor of an exchange between centres, a silylation, an addition to an oxo or a transfer of O.", "In 47 random cases with a rate, most of them small, a separate search from other random starts gave one over ten times higher in 1 (2%), by 300,000 times, and over ten times lower in 2.", "DFT refines only the potential's lowest saddle for a stage, unless that fails. "], "molecules": {"Hf(N(CH3)2)4": {"spin": "singlet", "reacting_bonds": ["Hf–N 2.05 Å, order 1.04"], "charges_e": ["Hf +0.70"], "dipole_D": 0.01, "symmetry_number": 2}, "TiCl4": {"spin": "singlet", "reacting_bonds": ["Ti–Cl 2.16 Å, order 1.20"], "dipole_D": 0.0, "symmetry_number": 12}, "Hf(N(CH3)2)3Cl": {"spin": "singlet", "reacting_bonds": ["Hf–Cl 2.41 Å, order 1.01"], "charges_e": ["Hf +0.65"], "dipole_D": 3.08, "symmetry_number": 3}, "Ti(N(CH3)2)Cl3": {"spin": "singlet", "reacting_bonds": ["Ti–N 1.81 Å, order 1.24"], "dipole_D": 4.41, "symmetry_number": 1}}, "reaction_enthalpy_at_298_K_kJ_mol": {"ωB97M-V": -91.9, "PW6B95-D3(BJ)": -90.8, "PBE0-D3(BJ)": -90.0, "r²SCAN-D4": -88.6, "range": "3.3 kJ/mol, 4% of their mean size", "signs": "agree"}, "of_which_zero_point_kJ_mol": 4.5, "reaction_entropy_at_298_K_J_mol_K": 13.7, "ωB97M-V_reaction_free_energy_at_1_bar_kJ_mol": {"100 °C": -97.2, "200 °C": -98.9, "300 °C": -100.7, "400 °C": -102.5}, "paths": [{"whole_spin": "singlet", "tries": 124, "path": "The lowest found, which DFT didn't confirm whole, so it has no rate. A lower one may exist.", "stages": [{"no_barrier": "On the potential the free reactants can fall together into an intermediate with both the old and the new bonds with no barrier. ωB97X-D3(BJ) single points at 24 places on that approach, from +8 to -147 kJ/mol over those molecules in their lowest spins, show none over 4 kJ/mol, though one between two of them wouldn't show, and that functional and basis tend to bind more than ωB97M-V does."}, {"no_saddle_in_DFT": "The potential has one between an intermediate with both the old and the new bonds and the products' complex. Its run crashed, or ran out of time or memory."}], "lowest_complexes_found": [{"what": "the products' complex", "enthalpy_over_the_free_reactants_at_298_K_kJ_mol": {"ωB97M-V": -183.1, "PW6B95-D3(BJ)": -186.5, "PBE0-D3(BJ)": -165.9, "r²SCAN-D4": -156.8, "range": "29.7 kJ/mol, 17% of their mean size", "signs": "agree"}, "entropy_at_298_K_J_mol_K": -233.4, "parting": ["Hf–N 2.58 Å, order 0.22", "Ti–Cl 4.66 Å, order 0.00"], "forming": ["Hf–Cl 2.40 Å, order 1.04", "Ti–N 1.91 Å, order 0.99"], "other_bonds_between_the_two": ["Hf–Cl 2.60 Å, order 0.52", "N–Ti 1.96 Å, order 0.86"], "charge_on_the_first_reactants_atoms_e": 0.32}, {"what": "an intermediate with both the old and the new bonds", "enthalpy_over_the_free_reactants_at_298_K_kJ_mol": {"ωB97M-V": -105.9, "PW6B95-D3(BJ)": -108.8, "PBE0-D3(BJ)": -99.0, "r²SCAN-D4": -92.1, "range": "16.7 kJ/mol, 16% of their mean size", "signs": "agree"}, "entropy_at_298_K_J_mol_K": -204.0, "parting": ["Hf–N 2.39 Å, order 0.29", "Ti–Cl 2.49 Å, order 0.59"], "forming": ["Hf–Cl 2.56 Å, order 0.51", "Ti–N 1.97 Å, order 0.85"], "charge_on_the_first_reactants_atoms_e": 0.19}]}], "run_times": ["search over shapes, conformers and spins, with the learned potential OrbMol-v2, 2 runs (29 to 37 atoms): 64 to 169 s each on 16 vCPUs (AMD EPYC, Intel Xeon).", "ωB97X-D3(BJ) relaxations and vibrations, and single points in four functionals, in PySCF, 2 runs (29 to 37 atoms): 2,570 to 4,979 s each on 16 vCPUs (AMD EPYC, Intel Xeon).", "search over shapes, conformers and spins, with the learned potential OrbMol-v2, 2 runs (5 to 13 atoms): 18 to 34 s each on 4 vCPUs (AMD EPYC, Intel Xeon).", "ωB97X-D3(BJ) relaxations and vibrations, and single points in four functionals, in PySCF, 2 runs (5 to 13 atoms): 186 to 656 s each on 8 vCPUs (AMD EPYC).", "search for a reaction's path, with the learned potential OrbMol-v2 (42 atoms): 5,448 s on 16 vCPUs (AMD EPYC).", "ωB97X-D3(BJ) single points along a path, in PySCF (42 atoms): 4,382 s on 32 vCPUs (AMD EPYC).", "a saddle search in PySCF, with no result as it passed its time limit: 60,004 s on 32 vCPUs (AMD EPYC).", "a saddle search in PySCF, with no result as it passed its time limit: 60,004 s on 60 vCPUs (Intel Xeon).", "ωB97X-D3(BJ) relaxation of a complex, its vibrations, and single points in four functionals, in PySCF, 2 runs (42 atoms): 18,756 to 22,077 s each on 32 vCPUs (AMD EPYC, Intel Xeon)."]}